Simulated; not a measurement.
{"material": "C2/c SrGa₄O₇(110) on R-3m RbSmS₂(0001)", "family": "junctions of semiconductors and insulators", "design": {"substrate": "RbSmS2", "film": "SrGa4O7", "fit": 1}, "method": "One abrupt interface between two stoichiometric slabs in vacuum, at 0 K, with the film strained to the substrate. Indices are on the axes of each space group's standard setting. Each crystal was relaxed beforehand in r²SCAN+rVV10 in VASP. The learned potential PET-MAD ranked its faces and endings, and with D3 chose the arrangement, and but for magnetic metals and some other magnets set the film's thinning and inner displacements and each slab's far face, which DFT holds as they are. r²SCAN+rVV10 in our DFT code (PAW, 480 eV, dipole correction) relaxed up to 6 Å on each side of the interface, and the same atoms of each slab alone, for up to three pairs of endings. The values are those of the pair with the highest work of separation less the cost of its two cuts, which is the potential's less what the bare slabs gain in DFT. Band edges are those of the unstrained bulk crystals in HSE06, plus any spin–orbit shift from r²SCAN in VASP, lined up by the atoms' potentials in each slab's middle, and followed to the interface along any field there.", "check_against_measurements": {"summary": "The valence offsets were compared with published measurements on 103 pairs, whatever face was measured, and the conduction offsets on 40, many of them derived from measured gaps. They were 0.91 and 0.93 eV off (root mean square). Half of the valence offsets were within 0.38 eV, but 19 missed by over 1 eV, and the worst by 3.9 eV. Sorted afterwards, those with a face that is said to be made neutral by a partly filled plane, or with a warning of a field, did no better than predicting no change, and those with a gap of over 6 eV were about 1.2 eV off. The work and the dipole are unchecked. About a fifth of the library was added after this comparison: most of its magnets, ordered alloys and semimetals, every crystal of over 24 atoms, and those with Pr, Nd or a noble gas.", "properties": {"valence offset": {"bar": "missed, with a mean error in a change of 0.92 eV, against a bar of 0.35 and 1.76 for predicting no change", "least_change_taken_as_resolved": "0.95 eV"}, "conduction offset": {"bar": "missed, with a mean error in a change of 0.70 eV, against a bar of 0.35 and 1.42 for predicting no change", "least_change_taken_as_resolved": "0.95 eV"}}}, "known_limit": "Where our DFT code holds a lanthanide's 4f shell in the core, it uses pslibrary's PAW files with an added f projector. That projector was set by agreement with VASP, so a repeat in VASP isn't wholly independent.", "warnings": ["The 4f electrons of Sm are held in the core, as for a trivalent atom, by pslibrary's PAW files with an added f projector that was set by agreement with VASP.", "Nothing tests how far the two crystals would react in time, or whether this interface could be grown. Other faces, endings or oxygen contents can give very different values."], "caution": "Some of these results are doubtful; see the notes after them.", "substrate": {"formula": "RbSmS2", "space_group": "R-3m", "lattice_lengths_A": [4.138, 4.138, 22.897], "face": "(0001)", "cells_in_the_ending": 2, "outer_planes_before_relaxing": "Rb, S₂ at 2.3 Å", "on_the_relaxed_bare_face": "each element's outermost atom lies at a depth of 0.0 Å for Rb, 2.0 Å for S and 3.5 Å for Sm", "hse06_gap_eV": 3.09, "r2scan_rvv10_gap_without_spin_orbit_coupling_eV": 2.55, "spin_orbit_coupling_included": true, "bare_ionisation_energy_eV": 2.3, "bare_electron_affinity_eV": -0.79}, "film": {"formula": "SrGa4O7", "space_group": "C2/c", "lattice_lengths_A": [13.459, 9.214, 5.705], "face": "(110)", "cells_in_the_ending": 1, "outer_planes_before_relaxing": "GaO, O₂ at 0.6 Å, Sr at 0.9 Å, GaO at 1.4 Å", "on_the_relaxed_bare_face": "each element's outermost atom lies at a depth of 0.0 Å for O, 0.6 Å for Ga and 0.9 Å for Sr", "note": "The lattice lengths are the unstrained crystal's, and the bare levels the strained film's.", "hse06_gap_eV": 4.37, "r2scan_rvv10_gap_without_spin_orbit_coupling_eV": 3.16, "spin_orbit_coupling_included": true, "bare_ionisation_energy_eV": 7.19, "bare_electron_affinity_eV": 2.82}, "fit": "2 cells of SrGa₄O₇(110) on 6 of RbSmS₂(0001), with [1-10] along [1-210], in 89.0 Å² and 216 atoms; the film is strained by +2.5% and −4.2% in the plane and +0.6% along its normal", "values": {"valence_offset_eV": -3.72, "conduction_offset_eV": -2.44, "work_of_separation_J_per_m2": 0.24, "shortest_distance_across_A": 2.84, "interface_dipole_eV": 1.17, "alignment": "staggered (type II), with the lower conduction edge in SrGa₄O₇ and the higher valence edge in RbSmS₂"}, "standard_errors": {"valence_offset_eV": 0.2, "conduction_offset_eV": 0.2, "interface_dipole_eV": 0.2}, "definitions": {"valence_offset_eV": "The film's valence edge less the substrate's.", "conduction_offset_eV": "The film's conduction edge less the substrate's.", "work_of_separation_J_per_m2": "The energy to part the interface into two relaxed slabs, with the film still strained.", "shortest_distance_across_A": "The shortest distance between an atom of the substrate and one of the film.", "interface_dipole_eV": "How far joining raises the film's levels against the substrate's, from where a common vacuum level puts them.", "standard_errors": "Rough allowances for tied endings, a field in a slab, charge in r²SCAN's bands or a semimetal's gap on the k-mesh. They aren't statistical, and leave out the method's own error."}, "search": ["the learned potential PET-MAD, with D3's dispersion, relaxed 32 placings, and has a work of separation of 0.41 J/m² for this one", "RbSmS₂(0001) is made neutral by a partly filled outer plane, and ends, before relaxing and in 2 cells of its face, in Rb, S₂ at 2.3 Å", "SrGa₄O₇ ends, before relaxing and in one cell of its face, in GaO, O₂ at 0.6 Å, Sr at 0.9 Å, GaO at 1.4 Å", "the potential has no spin, and was given Y in place of Sm"], "other_endings": [], "bonding": "shortest distance across 2.84 Å (O–Rb, the film's atom first); contacts within 1.17 times their covalent radii and 0.7 Å of both atoms' shortest: O–Rb 3.4 per nm² at 2.84–2.87 Å", "structure": {"cell_A": [[-8.277, 0.0, 0.0], [-2.069, -10.752, 0.0], [0.0, 0.0, 60.48]], "symbols": "Rb S S Sm Sm S S Rb Rb S S Sm Sm S S Rb Rb S S Sm Sm S S Rb Rb S S Sm Sm S S Rb Rb S S Sm Sm S S Rb Rb S S Sm Sm S S Rb Rb S S Sm Sm S S Rb Rb S S Sm Sm S S Rb Rb S S Sm Sm S S Rb O Ga O O Sr O Ga Ga O O Ga O O Ga O O Ga Ga O Sr O O Ga O O Ga O O Sr O Ga Ga O O Ga O O Ga O O Ga Ga O Sr O O Ga O O Ga O O Sr O Ga Ga O O Ga O O Ga O O Ga Ga O Sr O O Ga O O Ga O O Sr O Ga Ga O O Ga O O Ga O O Ga Ga O Sr O O Ga O O Ga O O Sr O Ga Ga O O Ga O O Ga O O Ga Ga O Sr O O Ga O O Ga O O Sr O Ga Ga O O Ga O O Ga O O Ga Ga O Sr O O Ga O", "substrate_atoms": 72, "positions_from_the_learned_potential_A": [[-8.31, -7.19, 7.2], [-2.06, -8.36, 9.25], [-8.29, -4.79, 9.22], [-6.19, -5.97, 10.64], [-2.1, -5.99, 10.69], [-8.26, -7.16, 12.12], [-4.16, -7.18, 12.11], [-8.28, -4.78, 14.41], [-2.07, -8.36, 14.41], [-2.07, -5.97, 16.72], [-6.21, -5.97, 16.72], [-4.14, -7.17, 18.22], [-8.28, -7.17, 18.22], [-8.28, -4.78, 19.73], [-2.07, -8.36, 19.73], [-6.21, -5.97, 22.04], [-2.07, -5.97, 22.04], [-8.28, -7.19, 24.29], [-6.2, -3.58, 24.22], [-2.1, -8.38, 25.84], [-8.26, -4.79, 25.71], [-6.2, -5.92, 27.12], [-2.02, -5.95, 27.17], [-8.05, -7.12, 29.33], [-4.17, -0.02, 7.2], [-6.2, -1.19, 9.25], [-6.23, -8.37, 9.22], [-4.12, -9.55, 10.64], [-8.3, -9.57, 10.69], [-6.19, -10.74, 12.12], [-0.02, -0.01, 12.11], [-6.21, -8.36, 14.41], [-6.21, -1.19, 14.41], [-8.28, -9.56, 16.72], [-4.14, -9.56, 16.72], [-8.28, -0.0, 18.22], [-4.14, -0.0, 18.22], [-6.21, -8.36, 19.73], [-6.21, -1.19, 19.73], [-4.14, -9.56, 22.04], [-8.28, -9.56, 22.04], [-6.21, -10.73, 24.25], [-4.13, -7.17, 24.29], [-6.22, -1.18, 25.67], [-6.17, -8.37, 25.81], [-4.15, -9.58, 27.2], [-8.28, -9.59, 27.2], [-6.28, -1.3, 29.41], [-2.1, -3.6, 7.2], [-4.13, -4.77, 9.25], [-2.09, -1.2, 9.22], [-8.26, -2.38, 10.64], [-4.16, -2.4, 10.69], [-2.06, -3.57, 12.12], [-6.23, -3.59, 12.11], [-2.07, -1.19, 14.41], [-4.14, -4.78, 14.41], [-4.14, -2.39, 16.72], [-8.28, -2.39, 16.72], [-6.21, -3.58, 18.22], [-2.07, -3.58, 18.22], [-2.07, -1.19, 19.73], [-4.14, -4.78, 19.73], [-8.28, -2.39, 22.04], [-4.14, -2.39, 22.04], [-2.07, -3.57, 24.27], [-2.08, -10.73, 24.26], [-4.14, -4.79, 25.75], [-2.08, -1.14, 25.77], [-8.27, -2.39, 27.13], [-4.19, -2.37, 27.11], [-2.17, -3.48, 29.14], [-8.12, -1.0, 53.28], [-8.15, -5.07, 52.69], [-3.88, -2.36, 52.63], [-0.87, -3.65, 52.36], [-3.23, -4.59, 52.38], [-6.54, -5.28, 51.92], [-8.45, -2.07, 51.81], [-4.98, -1.74, 51.43], [-6.73, -2.46, 51.07], [-1.28, -0.99, 50.84], [-6.32, -4.17, 50.4], [-4.51, -4.23, 50.23], [-4.33, -1.45, 49.72], [-2.5, -1.45, 49.6], [-7.49, -4.6, 49.11], [-2.05, -3.21, 49.08], [-3.67, -4.0, 48.62], [-8.74, -3.66, 48.2], [-2.23, -0.37, 48.09], [-5.84, -1.14, 47.65], [-8.1, -2.13, 47.46], [-4.47, -3.16, 47.26], [-0.9, -0.76, 46.83], [-9.1, -4.71, 46.74], [-6.12, -5.17, 45.72], [-5.01, -3.74, 45.62], [-1.44, -1.35, 45.2], [-6.09, -2.37, 45.0], [-8.35, -3.36, 44.81], [-3.67, -4.13, 44.37], [-5.44, -0.84, 44.26], [-2.21, -0.5, 43.82], [-3.85, -1.28, 43.36], [-7.73, -5.25, 43.36], [-3.41, -3.05, 42.87], [-1.59, -3.06, 42.71], [-1.38, -0.29, 42.2], [-7.83, -0.3, 42.03], [-4.55, -3.47, 41.55], [-7.4, -2.07, 41.54], [-0.76, -2.85, 41.09], [-5.8, -2.51, 40.65], [-8.6, -4.59, 40.53], [-4.97, -10.74, 40.09], [-5.16, -0.98, 39.9], [-1.54, -2.0, 39.7], [-7.27, -4.99, 39.28], [-6.16, -3.56, 39.18], [-3.18, -4.02, 38.17], [-2.07, -2.58, 38.07], [-6.78, -0.19, 37.65], [-3.15, -1.22, 37.45], [-5.41, -2.21, 37.25], [-0.74, -2.94, 36.81], [-3.53, -5.07, 36.72], [-8.62, -4.68, 36.33], [-0.92, -0.1, 35.79], [-4.73, -4.1, 35.75], [-0.49, -1.85, 35.31], [-6.95, -1.98, 35.12], [-7.76, -4.61, 34.71], [-5.95, -4.56, 34.53], [-1.66, -2.32, 34.0], [-4.5, -0.89, 33.84], [-6.25, -1.6, 33.46], [-2.83, -1.29, 33.07], [-5.78, -3.46, 32.98], [-9.05, -4.25, 32.72], [-3.11, -5.09, 32.49], [-7.17, -0.95, 32.11], [-4.16, -3.69, 32.26], [-3.23, -2.35, 31.59], [-9.16, -6.37, 53.28], [-9.19, -10.44, 52.69], [-4.92, -7.73, 52.63], [-1.91, -9.02, 52.36], [-4.27, -9.96, 52.38], [-7.58, -10.66, 51.92], [-9.48, -7.44, 51.81], [-6.02, -7.11, 51.43], [-7.77, -7.84, 51.07], [-2.31, -6.36, 50.84], [-7.35, -9.54, 50.4], [-5.54, -9.61, 50.23], [-5.37, -6.83, 49.72], [-3.54, -6.83, 49.6], [-8.52, -9.98, 49.11], [-3.09, -8.58, 49.08], [-4.71, -9.38, 48.62], [-9.78, -9.04, 48.2], [-3.27, -5.75, 48.09], [-6.87, -6.51, 47.65], [-9.13, -7.51, 47.46], [-5.51, -8.53, 47.26], [-1.94, -6.14, 46.83], [-10.13, -10.09, 46.74], [-7.15, -10.54, 45.72], [-6.04, -9.11, 45.62], [-2.48, -6.72, 45.2], [-7.12, -7.75, 45.0], [-9.38, -8.74, 44.81], [-4.71, -9.51, 44.37], [-6.48, -6.22, 44.26], [-3.24, -5.87, 43.82], [-4.89, -6.66, 43.36], [-8.76, -10.63, 43.36], [-4.45, -8.42, 42.87], [-2.62, -8.43, 42.71], [-2.41, -5.66, 42.2], [-8.87, -5.68, 42.03], [-5.59, -8.85, 41.55], [-8.43, -7.44, 41.54], [-1.8, -8.23, 41.09], [-6.84, -7.88, 40.65], [-9.64, -9.97, 40.53], [-3.93, -5.36, 40.09], [-6.2, -6.35, 39.9], [-2.57, -7.38, 39.7], [-8.31, -10.36, 39.28], [-7.19, -8.93, 39.18], [-4.21, -9.39, 38.17], [-3.1, -7.96, 38.07], [-7.81, -5.57, 37.65], [-4.18, -6.6, 37.45], [-6.45, -7.59, 37.25], [-1.76, -8.32, 36.82], [-4.57, -10.44, 36.72], [-9.64, -10.07, 36.3], [-1.94, -5.49, 35.79], [-5.79, -9.47, 35.75], [-1.48, -7.24, 35.32], [-7.94, -7.37, 35.09], [-8.79, -9.97, 34.67], [-6.98, -9.91, 34.5], [-2.66, -7.69, 34.02], [-5.52, -6.26, 33.81], [-7.24, -7.01, 33.42], [-3.82, -6.67, 33.08], [-6.73, -8.84, 32.93], [-1.86, -9.58, 32.63], [-4.16, -10.49, 32.46], [-8.22, -6.36, 32.11], [-5.13, -9.05, 32.13], [-4.11, -7.73, 31.61]], "relaxed_positions_A": [[-8.31, -7.19, 7.2], [-2.06, -8.36, 9.25], [-8.29, -4.79, 9.22], [-6.19, -5.97, 10.64], [-2.1, -5.99, 10.69], [-8.26, -7.16, 12.12], [-4.16, -7.18, 12.11], [-8.28, -4.78, 14.41], [-2.07, -8.36, 14.41], [-2.07, -5.97, 16.72], [-6.21, -5.97, 16.72], [-4.14, -7.17, 18.22], [-8.28, -7.17, 18.22], [-8.28, -4.78, 19.73], [-2.07, -8.36, 19.73], [-6.21, -5.97, 22.04], [-2.07, -5.97, 22.04], [-8.27, -7.19, 24.37], [-6.18, -3.58, 24.3], [-2.08, -8.36, 25.93], [-8.24, -4.78, 25.81], [-6.19, -5.93, 27.32], [-2.02, -5.93, 27.36], [-8.12, -7.14, 29.42], [-4.17, -0.02, 7.2], [-6.2, -1.19, 9.25], [-6.23, -8.37, 9.22], [-4.12, -9.55, 10.64], [-8.3, -9.57, 10.69], [-6.19, -10.74, 12.12], [-0.02, -0.01, 12.11], [-6.21, -8.36, 14.41], [-6.21, -1.19, 14.41], [-8.28, -9.56, 16.72], [-4.14, -9.56, 16.72], [-8.28, 0.0, 18.22], [-4.14, 0.0, 18.22], [-6.21, -8.36, 19.73], [-6.21, -1.19, 19.73], [-4.14, -9.56, 22.04], [-8.28, -9.56, 22.04], [-6.19, -10.72, 24.32], [-4.12, -7.18, 24.37], [-6.2, -1.17, 25.74], [-6.17, -8.36, 25.91], [-4.14, -9.58, 27.38], [-8.26, -9.59, 27.38], [-6.15, -1.26, 29.52], [-2.1, -3.6, 7.2], [-4.13, -4.77, 9.25], [-2.09, -1.2, 9.22], [-8.26, -2.38, 10.64], [-4.16, -2.4, 10.69], [-2.06, -3.57, 12.12], [-6.23, -3.59, 12.11], [-2.07, -1.19, 14.41], [-4.14, -4.78, 14.41], [-4.14, -2.39, 16.72], [-8.28, -2.39, 16.72], [-6.21, -3.58, 18.22], [-2.07, -3.58, 18.22], [-2.07, -1.19, 19.73], [-4.14, -4.78, 19.73], [-8.28, -2.39, 22.04], [-4.14, -2.39, 22.04], [-2.06, -3.57, 24.33], [-2.07, -10.71, 24.33], [-4.13, -4.79, 25.84], [-2.06, -1.14, 25.85], [-8.23, -2.37, 27.3], [-4.16, -2.36, 27.27], [-2.11, -3.41, 29.23], [-8.13, -1.0, 53.25], [-8.16, -5.07, 52.65], [-3.89, -2.37, 52.6], [-0.88, -3.65, 52.32], [-3.24, -4.59, 52.35], [-6.55, -5.29, 51.88], [-8.46, -2.07, 51.78], [-4.99, -1.74, 51.39], [-6.74, -2.47, 51.04], [-1.29, -1.0, 50.81], [-6.32, -4.17, 50.36], [-4.52, -4.24, 50.19], [-4.34, -1.46, 49.68], [-2.51, -1.46, 49.56], [-7.5, -4.61, 49.08], [-2.06, -3.21, 49.04], [-3.68, -4.01, 48.59], [-8.75, -3.67, 48.17], [-2.24, -0.38, 48.05], [-5.85, -1.14, 47.61], [-8.11, -2.14, 47.42], [-4.48, -3.16, 47.22], [-0.91, -0.77, 46.8], [-9.11, -4.72, 46.7], [-6.13, -5.18, 45.69], [-5.02, -3.74, 45.59], [-1.45, -1.35, 45.16], [-6.1, -2.38, 44.97], [-8.36, -3.37, 44.77], [-3.68, -4.14, 44.34], [-5.45, -0.85, 44.22], [-2.22, -0.5, 43.78], [-3.86, -1.29, 43.33], [-7.74, -5.26, 43.32], [-3.42, -3.05, 42.84], [-1.6, -3.06, 42.67], [-1.39, -0.29, 42.16], [-7.84, -0.31, 41.99], [-4.56, -3.48, 41.51], [-7.41, -2.07, 41.5], [-0.77, -2.86, 41.05], [-5.81, -2.51, 40.61], [-8.61, -4.6, 40.5], [-4.98, -10.74, 40.06], [-5.17, -0.98, 39.86], [-1.55, -2.01, 39.67], [-7.28, -4.99, 39.24], [-6.17, -3.56, 39.14], [-3.19, -4.02, 38.13], [-2.08, -2.59, 38.03], [-6.79, -0.2, 37.61], [-3.16, -1.23, 37.41], [-5.42, -2.22, 37.22], [-0.73, -2.95, 36.81], [-3.54, -5.08, 36.67], [-8.63, -4.7, 36.28], [-0.92, -0.12, 35.79], [-4.79, -4.13, 35.76], [-0.48, -1.87, 35.29], [-6.94, -1.93, 35.14], [-7.78, -4.54, 34.67], [-5.98, -4.58, 34.5], [-1.68, -2.36, 34.03], [-4.52, -0.91, 33.87], [-6.26, -1.61, 33.46], [-2.84, -1.31, 33.08], [-5.79, -3.47, 32.97], [-9.07, -4.23, 32.62], [-3.13, -5.11, 32.54], [-7.21, -0.94, 32.15], [-4.18, -3.73, 32.21], [-3.24, -2.37, 31.62], [-9.17, -6.38, 53.25], [-9.2, -10.45, 52.65], [-4.93, -7.74, 52.6], [-1.92, -9.03, 52.32], [-4.28, -9.97, 52.35], [-7.59, -10.66, 51.88], [-9.49, -7.45, 51.78], [-6.03, -7.12, 51.39], [-7.78, -7.84, 51.04], [-2.32, -6.37, 50.81], [-7.36, -9.55, 50.36], [-5.55, -9.62, 50.19], [-5.38, -6.84, 49.68], [-3.55, -6.84, 49.56], [-8.53, -9.99, 49.08], [-3.1, -8.59, 49.04], [-4.72, -9.38, 48.59], [-9.79, -9.04, 48.17], [-3.28, -5.75, 48.05], [-6.88, -6.52, 47.61], [-9.14, -7.51, 47.42], [-5.52, -8.54, 47.22], [-1.94, -6.15, 46.8], [-10.14, -10.09, 46.7], [-7.16, -10.55, 45.69], [-6.05, -9.12, 45.59], [-2.49, -6.73, 45.16], [-7.13, -7.76, 44.97], [-9.39, -8.75, 44.77], [-4.72, -9.51, 44.34], [-6.49, -6.23, 44.22], [-3.25, -5.88, 43.78], [-4.9, -6.66, 43.33], [-8.77, -10.64, 43.32], [-4.46, -8.43, 42.84], [-2.63, -8.44, 42.67], [-2.42, -5.67, 42.16], [-8.88, -5.69, 41.99], [-5.6, -8.86, 41.51], [-8.44, -7.45, 41.5], [-1.81, -8.23, 41.05], [-6.85, -7.89, 40.61], [-9.65, -9.97, 40.5], [-3.94, -5.37, 40.06], [-6.21, -6.36, 39.86], [-2.58, -7.39, 39.67], [-8.32, -10.37, 39.24], [-7.2, -8.94, 39.14], [-4.22, -9.4, 38.13], [-3.11, -7.97, 38.03], [-7.82, -5.57, 37.61], [-4.19, -6.6, 37.41], [-6.46, -7.59, 37.22], [-1.75, -8.34, 36.82], [-4.59, -10.45, 36.67], [-9.64, -10.08, 36.25], [-1.95, -5.51, 35.79], [-5.84, -9.5, 35.76], [-1.47, -7.27, 35.29], [-7.93, -7.32, 35.12], [-8.82, -9.9, 34.63], [-7.0, -9.92, 34.46], [-2.69, -7.74, 34.05], [-5.54, -6.28, 33.81], [-7.26, -7.05, 33.42], [-3.84, -6.71, 33.08], [-6.75, -8.86, 32.9], [-1.9, -9.53, 32.48], [-4.19, -10.51, 32.5], [-8.32, -6.39, 32.19], [-5.17, -9.11, 32.04], [-4.09, -7.79, 31.62]], "largest_force_eV_per_A": 0.079}, "notes_on_the_results": {"warnings": ["RbSmS₂'s bare levels, and so the dipole, are those of its partly filled plane, and may be far from a real surface's. So may the line-up, where the crystals hardly bond.", "In r²SCAN's narrower gaps the two crystals' bands overlap, so charge that passes between them may make the offsets too small.", "The joined cell has rearranged, moving an atom of Rb in RbSmS₂ by 2.4 Å, and another search could end elsewhere."]}, "run_times": ["structure search with the learned potential PET-MAD and D3 (216 atoms): 667 s on 16 vCPUs (AMD EPYC).", "r²SCAN+rVV10 potentials and edges of a bulk crystal in our DFT code, 2 runs (4 to 24 atoms): 7 to 11 s each on 16 vCPUs (AMD EPYC).", "HSE06 band edges of a bulk crystal in our DFT code (4 atoms): 29 s on 16 vCPUs (AMD EPYC).", "HSE06 band edges of a bulk crystal in our DFT code (24 atoms): 18 s on 60 vCPUs (AMD EPYC).", "r²SCAN+rVV10 relaxation of a slab in our DFT code, 3 runs (72 to 216 atoms): 75 to 644 s each on 16 vCPUs (AMD EPYC).", "r²SCAN+rVV10 single point of a slab in our DFT code, 3 runs (72 to 216 atoms): 36 to 431 s each on 16 vCPUs (AMD EPYC, Intel Xeon)."]}